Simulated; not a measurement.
{"series": "Pairs of As on a site of Si with a defect on a site of Si in silicon, at the charge +2", "what_changes": "the partner", "about": "These values are gathered from the members' own records, and the series may have further members that aren't given here. A pair of members is compared in the methods that have both. The methods disagree on it if two put it in opposite orders, each by more than any stated margin, and it's otherwise too close to tell if one is within that margin. Signs are counted likewise. A percentage is null where the mean size is within the margin. Agreement between methods doesn't show that they're right.", "quantities": [{"quantity": "the relaxation volume with the Fermi level tied to the conduction band's edge, in Å³", "methods_and_checks": ["Plane-wave PAW DFT, from supercells' stresses, with each method on its own lattice. Against measurements, and as a share of their mean size, HSE06 missed the volumes of 12 dopants in Si, Ge, GaAs and diamond by 20% on average, the pressure shifts of 16 levels in Si, Ge, GaAs and InP by 19%, and the traceless dipoles of 6 defects in Si and diamond by 26%, with every clear sign right. Most of those levels' shifts are largely the band's own. No other host was checked, and so no oxide or nitride."], "members": [{"member": "As on a site of Si", "note": "In the search this pair lay above its separated parts at every Fermi level, so it isn't bound, and would last only while they can't move.", "HSE06": -0.1, "DD-r²SCAN": 0.1, "r²SCAN": 0.3, "HSEsol": -0.3}, {"member": "Te on a site of Si", "note": "In the search this pair lay above its separated parts at every Fermi level, so it isn't bound, and would last only while they can't move.", "HSE06": 11.6, "DD-r²SCAN": 12.0, "r²SCAN": 12.1}], "agreement": {"margin": 0.7, "all methods": {"on_each_member's_sign": {"agree": 1, "disagree": 0, "too_close_to_tell": 1}, "on_each_pair's_order": {"agree": 1, "disagree": 0}}, "DD-r²SCAN against HSE06": {"on_each_member's_sign": {"agree": 1, "disagree": 0, "too_close_to_tell": 1}, "on_each_pair's_order": {"agree": 1, "disagree": 0}, "mean_difference": 0.3, "mean_absolute_difference_as_percent_of_the_mean_size": 5.1, "mean_absolute_difference_in_changes_between_members_as_percent_of_their_mean_size": 1.7}, "r²SCAN against HSE06": {"on_each_member's_sign": {"agree": 1, "disagree": 0, "too_close_to_tell": 1}, "on_each_pair's_order": {"agree": 1, "disagree": 0}, "mean_difference": 0.45, "mean_absolute_difference_as_percent_of_the_mean_size": 7.7, "mean_absolute_difference_in_changes_between_members_as_percent_of_their_mean_size": 0.9}}}]}